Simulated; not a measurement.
{"formula": "YTa4C4", "space_group": "I4/m", "property": "plasma frequency and Fermi velocity", "method": {"name": "r²SCAN", "program": "The DFT code and BoltzTraP2 26.3.1", "known_error": "In our tests on 28 metals, its plasma frequencies missed the measured ones by 13% in the median and were mostly too high, most of all in the magnets Fe and FeSn, at 1.7 and 2.6 times the measured."}, "notes": ["BoltzTraP2 interpolated the bands from 644 irreducible k-points. The sums over the Fermi surface are at 300 K, without spin–orbit coupling. The plasma frequency is Drude's, unscreened. All electrons are taken to have one mean free path λ, which isn't calculated. Correlations that make electrons heavier are left out."], "values": {"plasma_frequency_eV": 4.19, "rms_fermi_velocity_1e5_m_per_s": 6.41, "resistivity_times_mean_free_path_1e-16_ohm_m2": 18.9, "lowest_plasma_frequency_eV": 3.25, "highest_plasma_frequency_eV": 5.62, "resistivity_times_mean_free_path_along_best_axis_1e-16_ohm_m2": 11.3, "resistivity_times_mean_free_path_along_worst_axis_1e-16_ohm_m2": 28.2}, "structure": {"cell": {"a": 7.324, "c": 4.415}, "sites": [["Y", "2a", 0, 0, 0], ["Ta", "8h", 0.1772, 0.3838, 0], ["C", "8h", 0.1034, 0.6876, 0]], "relaxed_in": "r²SCAN", "starting_structure": "a guess, made by putting other elements into another crystal's structure, and relaxing or resizing it with learned potentials"}, "ground_state": {"method": "r²SCAN", "program": "dft", "energy_above_hull_meV_per_atom": 0, "magnetic_order": "none"}, "notes_on_the_results": {"notes": ["The plasma frequency is 3.25 eV in the ab plane and 5.62 along c, with a root mean square of 4.19.", "The resistivity times λ is 28.2 × 10⁻¹⁶ Ω m² in the ab plane and 11.3 along c, with a harmonic mean of 18.9."]}, "run_times": {"this_property": ["r²SCAN single point with band energies (9 atoms, 360 k-points, bands at 112 k-points): 9 s on 4 vCPUs (AMD EPYC).", "r²SCAN single point with band energies, 4 runs (9 atoms, 360 k-points): from 5 s (bands at 320 k-points) to 18 s (bands at 644 k-points) on 16 vCPUs, summing to 39 s.", "BoltzTraP2, band interpolation and Boltzmann transport, 3 runs (9 atoms, 4 bands): from 6 s (112 irreducible k-points) to 8 s (644 irreducible k-points) on 4 vCPUs (AMD EPYC), summing to 21 s.", "Together these used 12 vCPU-minutes."]}}